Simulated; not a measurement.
{"series": "Clusters of 3 atoms on bare Si₀.₅Ge₀.₅(100), with buckled dimers (p(2×2))", "what_changes": "the metal", "about": "These values are gathered from the members' own records, and the series may have further members that aren't given here. A pair of members is compared in the methods that have both. The methods disagree on it if two put it in opposite orders, each by more than any stated margin, and it's otherwise too close to tell if one is within that margin. Signs are counted likewise. A percentage is null where the mean size is within the margin. Agreement between methods doesn't show that they're right.", "quantities": [{"quantity": "binding per atom, against lone adatoms, in eV", "methods_and_checks": ["Slab DFT in our DFT code, on the lowest flat and heaped clusters that a search with learned potentials and DFT found. Each semilocal method relaxed those, and any hybrid's or VASP's values are single points. A positive binding is a gain. One that breaks or much stretches a bond of the slab counts as reacted, and is used only where no other was found, or where most clusters react. A cluster is heaped if an atom sits on top of others, or stands over 1.2 Å above one and clearly further from the slab, so an upright one counts. Any other is called flat, and can be tilted, puckered or even three-dimensional. Either may be a saddle. This method missed our own marks against measurements. In r²SCAN+rVV10, dimers' binding on metals had a median error of 47% (0.09 eV; always guessing the measured median gives 34%), too strong in 6 of 14, with the right sign in 10 of 11 changes over 0.1 eV. Lone atoms' binding, nearly all on metals, had a median error of 26% (0.53 eV; always guessing the measured median gives 15%), too strong in 21 of 26, with the right sign in 48 of 62 changes over 0.1 eV. Whether the flat cluster of six is the lower gave the observed wetting in 50 of 59 pairs, and wrongly said 'wets' in 9 and 'does not wet' in 0, while guessing that metals alone are wetted gets 50. No nitride, silica or passivated face was among these. The search can miss a form's lowest cluster, and the slab, its mesh or a sheet's cell can be too small. A search of twice the effort from another seed, on 25 random pairs whose surface mostly stays intact, ended over 0.1 eV lower for 8 of 129 structures and as much higher for 1 (by at most 1.2 eV, or 11% of that one's binding against free atoms). It found 6 forms that the first hadn't, and missed 3. With a denser mesh (and a metal one layer thicker) or a wider sheet, the binding per atom of 12 clusters of four against free atoms moved by at most 0.09 eV (2%). Heaped less flat moved by at most 0.11 eV (10% of its mean size), but for one case whose new search missed the lowest heap, by 2.0 eV."], "members": [{"member": "Co", "note": "The surface reacts, and a lower structure may well have been missed.", "r²SCAN+rVV10": -0.45, "PBEsol": -0.5, "rev-vdW-DF2": -0.49}, {"member": "Cu", "note": "Its heaped form reaches 2.5 Å deeper than the flat one, into the surface or a hollow of it, and so isn't a mound on top. Its own record lists doubts.", "r²SCAN+rVV10": 0.37, "PBEsol": 0.44, "rev-vdW-DF2": 0.47}, {"member": "Mo", "note": "Its flat form's atoms differ in height by 1.4 Å, so that form isn't a level layer. A reacted structure lies 0.6 eV lower in r²SCAN+rVV10. Its own record lists doubts.", "r²SCAN+rVV10": 0.55, "rev-vdW-DF2": 0.77}, {"member": "Rh", "note": "The cluster that the energies use lies wholly beneath the slab's top layer, so they say nothing of how the metal binds to this surface or wets it. The surface reacts, and a lower structure may well have been missed.", "r²SCAN+rVV10": 0.5, "PBEsol": 0.53, "rev-vdW-DF2": 0.39}, {"member": "Ru", "note": "The cluster that the energies use lies wholly beneath the slab's top layer, so they say nothing of how the metal binds to this surface or wets it. The surface reacts, and a lower structure may well have been missed.", "r²SCAN+rVV10": -0.49, "PBEsol": -0.55, "rev-vdW-DF2": -0.37}], "agreement": {"margin": 0.04, "all methods": {"on_each_member's_sign": {"agree": 5, "disagree": 0}, "on_each_pair's_order": {"agree": 8, "disagree": 2}}, "rev-vdW-DF2 against r²SCAN+rVV10": {"on_each_member's_sign": {"agree": 5, "disagree": 0}, "on_each_pair's_order": {"agree": 8, "disagree": 1, "too_close_to_tell": 1}, "mean_difference": 0.058, "mean_absolute_difference_as_percent_of_the_mean_size": 25.0, "mean_absolute_difference_in_changes_between_members_as_percent_of_their_mean_size": 27.1}, "PBEsol against r²SCAN+rVV10": {"on_each_member's_sign": {"agree": 4, "disagree": 0}, "on_each_pair's_order": {"agree": 5, "disagree": 0, "too_close_to_tell": 1}, "mean_difference": -0.0025, "mean_absolute_difference_as_percent_of_the_mean_size": 11.6, "mean_absolute_difference_in_changes_between_members_as_percent_of_their_mean_size": 12.4}}}, {"quantity": "energy per atom over the bulk metal, in eV", "methods_and_checks": ["Slab DFT in our DFT code, on the lowest flat and heaped clusters that a search with learned potentials and DFT found. Each semilocal method relaxed those, and any hybrid's or VASP's values are single points. A positive binding is a gain. One that breaks or much stretches a bond of the slab counts as reacted, and is used only where no other was found, or where most clusters react. A cluster is heaped if an atom sits on top of others, or stands over 1.2 Å above one and clearly further from the slab, so an upright one counts. Any other is called flat, and can be tilted, puckered or even three-dimensional. Either may be a saddle. This method missed our own marks against measurements. In r²SCAN+rVV10, dimers' binding on metals had a median error of 47% (0.09 eV; always guessing the measured median gives 34%), too strong in 6 of 14, with the right sign in 10 of 11 changes over 0.1 eV. Lone atoms' binding, nearly all on metals, had a median error of 26% (0.53 eV; always guessing the measured median gives 15%), too strong in 21 of 26, with the right sign in 48 of 62 changes over 0.1 eV. Whether the flat cluster of six is the lower gave the observed wetting in 50 of 59 pairs, and wrongly said 'wets' in 9 and 'does not wet' in 0, while guessing that metals alone are wetted gets 50. No nitride, silica or passivated face was among these. The search can miss a form's lowest cluster, and the slab, its mesh or a sheet's cell can be too small. A search of twice the effort from another seed, on 25 random pairs whose surface mostly stays intact, ended over 0.1 eV lower for 8 of 129 structures and as much higher for 1 (by at most 1.2 eV, or 11% of that one's binding against free atoms). It found 6 forms that the first hadn't, and missed 3. With a denser mesh (and a metal one layer thicker) or a wider sheet, the binding per atom of 12 clusters of four against free atoms moved by at most 0.09 eV (2%). Heaped less flat moved by at most 0.11 eV (10% of its mean size), but for one case whose new search missed the lowest heap, by 2.0 eV."], "members": [{"member": "Co", "note": "The surface reacts, and a lower structure may well have been missed.", "r²SCAN+rVV10": 0.58, "PBEsol": 0.15, "rev-vdW-DF2": 0.42}, {"member": "Cu", "note": "Its heaped form reaches 2.5 Å deeper than the flat one, into the surface or a hollow of it, and so isn't a mound on top. Its own record lists doubts.", "r²SCAN+rVV10": 0.68, "PBEsol": 0.71, "rev-vdW-DF2": 0.66}, {"member": "Ir", "note": "The surface reacts, and a lower structure may well have been missed.", "r²SCAN+rVV10": 0.23}, {"member": "Mo", "note": "Its flat form's atoms differ in height by 1.4 Å, so that form isn't a level layer. A reacted structure lies 0.6 eV lower in r²SCAN+rVV10. Its own record lists doubts.", "r²SCAN+rVV10": 1.59, "PBEsol": 1.5, "rev-vdW-DF2": 1.5}, {"member": "Rh", "note": "The cluster that the energies use lies wholly beneath the slab's top layer, so they say nothing of how the metal binds to this surface or wets it. The surface reacts, and a lower structure may well have been missed.", "r²SCAN+rVV10": -0.19, "PBEsol": -0.35, "rev-vdW-DF2": -0.23}, {"member": "Ru", "note": "The cluster that the energies use lies wholly beneath the slab's top layer, so they say nothing of how the metal binds to this surface or wets it. The surface reacts, and a lower structure may well have been missed.", "r²SCAN+rVV10": 0.39, "PBEsol": 0.25, "rev-vdW-DF2": 0.46}, {"member": "W", "note": "The surface reacts, and a lower structure may well have been missed.", "r²SCAN+rVV10": 1.62, "PBEsol": 1.41, "rev-vdW-DF2": 1.48}], "agreement": {"margin": 0.04, "all methods": {"on_each_member's_sign": {"agree": 6, "disagree": 0}, "on_each_pair's_order": {"agree": 13, "disagree": 1, "too_close_to_tell": 1}}, "PBEsol against r²SCAN+rVV10": {"on_each_member's_sign": {"agree": 6, "disagree": 0}, "on_each_pair's_order": {"agree": 13, "disagree": 1, "too_close_to_tell": 1}, "mean_difference": -0.167, "mean_absolute_difference_as_percent_of_the_mean_size": 21.0, "mean_absolute_difference_in_changes_between_members_as_percent_of_their_mean_size": 21.0}, "rev-vdW-DF2 against r²SCAN+rVV10": {"on_each_member's_sign": {"agree": 6, "disagree": 0}, "on_each_pair's_order": {"agree": 13, "disagree": 0, "too_close_to_tell": 2}, "mean_difference": -0.0633, "mean_absolute_difference_as_percent_of_the_mean_size": 10.3, "mean_absolute_difference_in_changes_between_members_as_percent_of_their_mean_size": 12.2}}}, {"quantity": "heaped less flat, for the whole cluster (positive if flat is lower), in eV", "methods_and_checks": ["Slab DFT in our DFT code, on the lowest flat and heaped clusters that a search with learned potentials and DFT found. Each semilocal method relaxed those, and any hybrid's or VASP's values are single points. A positive binding is a gain. One that breaks or much stretches a bond of the slab counts as reacted, and is used only where no other was found, or where most clusters react. A cluster is heaped if an atom sits on top of others, or stands over 1.2 Å above one and clearly further from the slab, so an upright one counts. Any other is called flat, and can be tilted, puckered or even three-dimensional. Either may be a saddle. This method missed our own marks against measurements. In r²SCAN+rVV10, dimers' binding on metals had a median error of 47% (0.09 eV; always guessing the measured median gives 34%), too strong in 6 of 14, with the right sign in 10 of 11 changes over 0.1 eV. Lone atoms' binding, nearly all on metals, had a median error of 26% (0.53 eV; always guessing the measured median gives 15%), too strong in 21 of 26, with the right sign in 48 of 62 changes over 0.1 eV. Whether the flat cluster of six is the lower gave the observed wetting in 50 of 59 pairs, and wrongly said 'wets' in 9 and 'does not wet' in 0, while guessing that metals alone are wetted gets 50. No nitride, silica or passivated face was among these. The search can miss a form's lowest cluster, and the slab, its mesh or a sheet's cell can be too small. A search of twice the effort from another seed, on 25 random pairs whose surface mostly stays intact, ended over 0.1 eV lower for 8 of 129 structures and as much higher for 1 (by at most 1.2 eV, or 11% of that one's binding against free atoms). It found 6 forms that the first hadn't, and missed 3. With a denser mesh (and a metal one layer thicker) or a wider sheet, the binding per atom of 12 clusters of four against free atoms moved by at most 0.09 eV (2%). Heaped less flat moved by at most 0.11 eV (10% of its mean size), but for one case whose new search missed the lowest heap, by 2.0 eV."], "members": [{"member": "Cu", "note": "Its heaped form reaches 2.5 Å deeper than the flat one, into the surface or a hollow of it, and so isn't a mound on top. Its own record lists doubts.", "r²SCAN+rVV10": 0.1, "PBEsol": -0.03, "rev-vdW-DF2": 0.13}, {"member": "Mo", "note": "Its flat form's atoms differ in height by 1.4 Å, so that form isn't a level layer. A reacted structure lies 0.6 eV lower in r²SCAN+rVV10. Its own record lists doubts.", "r²SCAN+rVV10": -0.25, "PBEsol": -0.35, "rev-vdW-DF2": -0.45}], "agreement": {"margin": 0.05, "all methods": {"on_each_member's_sign": {"agree": 1, "disagree": 0, "too_close_to_tell": 1}, "on_each_pair's_order": {"agree": 1, "disagree": 0}}, "PBEsol against r²SCAN+rVV10": {"on_each_member's_sign": {"agree": 1, "disagree": 0, "too_close_to_tell": 1}, "on_each_pair's_order": {"agree": 1, "disagree": 0}, "mean_difference": -0.115, "mean_absolute_difference_as_percent_of_the_mean_size": 65.7, "mean_absolute_difference_in_changes_between_members_as_percent_of_their_mean_size": 8.6}, "rev-vdW-DF2 against r²SCAN+rVV10": {"on_each_member's_sign": {"agree": 2, "disagree": 0}, "on_each_pair's_order": {"agree": 1, "disagree": 0}, "mean_difference": -0.085, "mean_absolute_difference_as_percent_of_the_mean_size": 65.7, "mean_absolute_difference_in_changes_between_members_as_percent_of_their_mean_size": 65.7}}}]}